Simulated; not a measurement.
{"material": "R-3m Bi₄Se₃(0001) on P-42₁m BaSe₃(101)", "family": "metals on semiconductors and insulators", "design": {"substrate": "BaSe3", "film": "Bi4Se3", "fit": 1}, "method": "One abrupt interface between two stoichiometric slabs in vacuum, at 0 K, with the film strained to the substrate. Indices are on the axes of each space group's standard setting. Each crystal was relaxed beforehand in r²SCAN+rVV10 in VASP. The learned potential PET-MAD ranked its faces and endings, and with D3 chose the arrangement, and but for magnetic metals and some other magnets set the film's thinning and inner displacements and each slab's far face, which DFT holds as they are. r²SCAN+rVV10 in our DFT code (PAW, 480 eV, dipole correction) relaxed up to 6 Å on each side of the interface, and the same atoms of each slab alone, for up to three pairs of endings. The values are those of the pair with the highest work of separation less the cost of its two cuts, which is the potential's less what the bare slabs gain in DFT. Band edges are those of the unstrained bulk crystals in HSE06, plus any spin–orbit shift from r²SCAN in VASP, lined up by the atoms' potentials in each slab's middle, and followed to the interface along any field there.", "check_against_measurements": {"summary": "The barriers were compared with published measurements on 249 pairs, whatever face was measured and with a pair's two barriers related by its measured gap, and were 0.45 eV off for electrons and 0.53 for holes (root mean square), with the largest misses on wide gaps. Their differences between two substrates under one metal beat predicting none, though for electrons only narrowly without the gaps of over 5 eV, but those between two metals on one substrate didn't: they were 0.44 eV off against 0.38, though 70% of those measured at 0.2 eV or more had the right sign. The works were compared with those of 62 pairs, mostly from liquid drops on ceramics or glass and then raised by 28% (the median by which the solid metals' calculated surface energies exceed their liquids' measured surface tensions), and were 0.76 J/m² too high on average, most of all on nitrides, SiC and diamond, and their differences were worse than predicting none (1.04 against 0.54 J/m²). The dipole is unchecked. Where two metals' barriers were calculated to differ by 0.65 eV or more, the measured difference was typically a third of that, so a ranking of metals is the calculation's, and may not hold in real contacts. The 25 electron barriers that were calculated at 0.6 eV or less, with 1.5 eV or more for holes, were 0.5 eV too low on average. About a fifth of the library was added after this comparison: most of its magnets, ordered alloys and semimetals, every crystal of over 24 atoms, and those with Pr, Nd or a noble gas. Eleven electron barriers with those metals, seven of them Cr's, were then 0.77 eV off, or 0.43 without Cr on BN, which was 2.2 eV too low. Three more were stopped unfinished.", "properties": {"electron barrier": {"bar": "missed, with an error in a change of substrate of 0.63 eV, against a bar of 0.40 and 1.31 for predicting no change", "least_change_taken_as_resolved": "0.65 eV"}, "hole barrier": {"bar": "missed, with an error in a change of substrate of 0.80 eV, against a bar of 0.40 and 1.71 for predicting no change", "least_change_taken_as_resolved": "0.8 eV"}}, "failed": {"a barrier's change between two metals on one substrate": "an error of 0.44 eV, against a bar of 0.40 and 0.38 for predicting no change", "work of separation": "an error in a change of 1.04 J/m², against a bar of 0.45 and 0.54 for predicting no change"}}, "known_limit": "Against measurements of liquid metals on crystals with a gap, this method's works of separation did worse than predicting no change. They are those of ideal, clean faces, and can be many times the measured ones, above all on diamond, SiC and nitrides.", "warnings": ["Nothing tests how far the two crystals would react in time, or whether this interface could be grown. Other faces, endings or oxygen contents can give very different values."], "caution": "Some of these results are doubtful; see the notes after them.", "substrate": {"formula": "BaSe3", "space_group": "P-42_1m", "lattice_lengths_A": [7.308, 7.308, 4.229], "face": "(101)", "cells_in_the_ending": 1, "outer_planes_before_relaxing": "Se, Ba at 0.6 Å, Se₂ at 1.3 Å, Se₂ at 1.8 Å", "on_the_relaxed_bare_face": "each element's outermost atom lies at a depth of 0.0 Å for Se and 0.9 Å for Ba", "hse06_gap_eV": 1.86, "r2scan_rvv10_gap_without_spin_orbit_coupling_eV": 1.33, "spin_orbit_coupling_included": true, "bare_ionisation_energy_eV": 5.14, "bare_electron_affinity_eV": 3.29}, "film": {"formula": "Bi4Se3", "space_group": "R-3m", "lattice_lengths_A": [4.275, 4.275, 40.73], "face": "(0001)", "cells_in_the_ending": 1, "outer_planes_before_relaxing": "Bi, Bi at 1.7 Å", "on_the_relaxed_bare_face": "each element's outermost atom lies at a depth of 0.0 Å for Bi and 4.4 Å for Se", "note": "The lattice lengths are the unstrained crystal's, and the bare levels the strained film's.", "bare_work_function_eV": 4.33}, "fit": "4 cells of Bi₄Se₃(0001) on 1 of BaSe₃(101), with [10-10] along [010], in 61.7 Å² and 84 atoms; the film is strained by −1.2% and −1.3% in the plane and +2.5% along its normal", "values": {"electron_barrier_eV": 0.86, "hole_barrier_eV": 0.99, "work_of_separation_J_per_m2": 0.39, "shortest_distance_across_A": 3.28, "interface_dipole_eV": 0.18}, "standard_errors": {}, "definitions": {"electron_barrier_eV": "The substrate's conduction edge less the Fermi level.", "hole_barrier_eV": "The Fermi level less the substrate's valence edge.", "work_of_separation_J_per_m2": "The energy to part the interface into two relaxed slabs, with the film still strained.", "shortest_distance_across_A": "The shortest distance between an atom of the substrate and one of the film.", "interface_dipole_eV": "How far joining raises the film's levels against the substrate's, from where a common vacuum level puts them."}, "search": ["the learned potential PET-MAD, with D3's dispersion, relaxed 32 placings of 2 pairs of endings, and has a work of separation of 0.35 J/m² for this one", "BaSe₃ ends, before relaxing and in one cell of its face, in Se, Ba at 0.6 Å, Se₂ at 1.3 Å, Se₂ at 1.8 Å", "Bi₄Se₃ ends, before relaxing and in one cell of its face, in Bi, Bi at 1.7 Å"], "other_endings": ["in the same DFT with Bi₄Se₃ ending in Se, Bi at 1.5 Å, which ranks 0.07 J/m² behind: electron barrier 1.26 eV, hole barrier 0.59 eV, dipole +0.30 eV and work of separation 0.33 J/m², with a bare work function of 4.85 eV for Bi₄Se₃ and Se–Se nearest across (its joined cell's furthest atom, of Se, moved 0.20 Å)"], "bonding": "shortest distance across 3.28 Å (Bi–Se, the film's atom first); contacts within 1.17 times their covalent radii and 0.7 Å of both atoms' shortest: Bi–Ba 3.2 per nm² at 3.72–3.89 Å", "structure": {"cell_A": [[7.308, 0.0, 0.0], [0.0, 8.443, 0.0], [0.0, 0.0, 51.84]], "symbols": "Se Ba Se Se Se Se Ba Se Se Ba Se Se Se Se Ba Se Se Ba Se Se Se Se Ba Se Se Ba Se Se Se Se Ba Se Se Ba Se Se Se Se Ba Se Se Ba Se Se Se Se Ba Se Se Ba Se Se Se Se Ba Se Se Bi Se Bi Se Bi Bi Se Bi Se Bi Se Bi Bi Se Bi Se Bi Se Bi Bi Se Bi Se Bi Se Bi Bi", "substrate_atoms": 56, "positions_from_the_learned_potential_A": [[5.03, 3.91, 6.61], [3.7, 1.1, 7.56], [0.08, 0.68, 7.96], [2.34, 6.42, 7.99], [5.89, 7.32, 8.33], [3.75, 4.55, 8.49], [7.25, 4.4, 9.08], [1.4, 1.34, 9.83], [5.09, 1.93, 10.38], [3.64, 7.37, 10.99], [7.3, 7.07, 11.63], [2.25, 4.38, 11.74], [5.91, 5.19, 12.06], [3.65, 2.51, 12.19], [0.0, 2.15, 12.81], [1.4, 7.61, 13.46], [5.05, 8.29, 14.0], [3.65, 5.31, 14.64], [0.0, 4.95, 15.27], [2.26, 2.27, 15.4], [5.91, 3.07, 15.72], [3.65, 0.39, 15.85], [0.0, 0.03, 16.47], [1.4, 5.49, 17.12], [5.05, 6.17, 17.66], [3.65, 3.19, 18.3], [0.0, 2.83, 18.93], [2.26, 0.15, 19.06], [5.91, 0.95, 19.38], [3.65, 6.72, 19.51], [0.0, 6.35, 20.13], [1.4, 3.37, 20.78], [5.05, 4.06, 21.32], [3.65, 1.07, 21.96], [0.0, 0.71, 22.59], [2.26, 6.48, 22.72], [5.91, 7.28, 23.04], [3.65, 4.6, 23.17], [0.0, 4.24, 23.79], [1.4, 1.25, 24.44], [5.05, 1.94, 24.98], [3.65, 7.4, 25.62], [0.0, 7.04, 26.25], [2.24, 4.38, 26.4], [5.89, 5.15, 26.68], [3.64, 2.49, 26.81], [7.29, 2.16, 27.45], [1.43, 7.6, 28.08], [5.04, 8.22, 28.62], [3.68, 5.16, 29.28], [0.05, 4.94, 29.85], [2.23, 2.25, 30.07], [5.95, 3.14, 30.51], [3.69, 0.43, 30.47], [0.01, 0.02, 30.93], [1.44, 5.67, 31.69], [2.28, 3.46, 45.23], [1.06, 5.57, 43.74], [7.15, 7.68, 41.81], [2.28, 7.68, 39.97], [1.07, 5.58, 38.44], [7.07, 7.64, 35.67], [2.33, 3.32, 33.83], [2.28, 7.68, 45.23], [1.06, 1.35, 43.74], [7.15, 3.46, 41.81], [2.28, 3.46, 39.97], [1.05, 1.35, 38.43], [7.2, 3.57, 35.58], [2.3, 7.78, 34.06], [5.93, 5.57, 45.23], [4.72, 7.68, 43.74], [3.5, 1.35, 41.81], [5.93, 1.35, 39.97], [4.72, 7.67, 38.44], [3.46, 1.4, 35.92], [5.9, 5.59, 33.77], [5.93, 1.35, 45.23], [4.72, 3.46, 43.74], [3.5, 5.57, 41.81], [5.93, 5.57, 39.97], [4.72, 3.47, 38.43], [3.49, 5.48, 35.6], [5.8, 1.41, 34.06]], "relaxed_positions_A": [[5.03, 3.91, 6.61], [3.7, 1.1, 7.56], [0.08, 0.68, 7.96], [2.34, 6.42, 7.99], [5.89, 7.32, 8.33], [3.75, 4.55, 8.49], [7.25, 4.4, 9.08], [1.4, 1.34, 9.83], [5.09, 1.93, 10.38], [3.64, 7.37, 10.99], [7.3, 7.07, 11.63], [2.25, 4.38, 11.74], [5.91, 5.19, 12.06], [3.65, 2.51, 12.19], [0.0, 2.15, 12.81], [1.4, 7.61, 13.46], [5.05, 8.29, 14.0], [3.65, 5.31, 14.64], [0.0, 4.95, 15.27], [2.26, 2.27, 15.4], [5.91, 3.07, 15.72], [3.65, 0.39, 15.85], [0.0, 0.03, 16.47], [1.4, 5.49, 17.12], [5.05, 6.17, 17.66], [3.65, 3.19, 18.3], [0.0, 2.83, 18.93], [2.26, 0.15, 19.06], [5.91, 0.95, 19.38], [3.65, 6.72, 19.51], [0.0, 6.35, 20.13], [1.4, 3.37, 20.78], [5.05, 4.06, 21.32], [3.65, 1.07, 21.96], [0.0, 0.71, 22.59], [2.26, 6.48, 22.72], [5.91, 7.28, 23.04], [3.65, 4.6, 23.17], [0.0, 4.24, 23.79], [1.4, 1.25, 24.44], [5.05, 1.94, 24.98], [3.65, 7.4, 25.62], [0.0, 7.04, 26.25], [2.26, 4.35, 26.4], [5.91, 5.16, 26.69], [3.65, 2.47, 26.83], [7.3, 2.14, 27.49], [1.42, 7.58, 28.09], [5.04, 8.22, 28.64], [3.67, 5.16, 29.32], [0.04, 4.96, 29.83], [2.25, 2.22, 30.09], [5.97, 3.14, 30.48], [3.7, 0.39, 30.5], [0.02, 0.02, 30.99], [1.42, 5.63, 31.69], [2.28, 3.46, 45.22], [1.06, 5.57, 43.72], [7.15, 7.69, 41.8], [2.27, 7.69, 39.95], [1.07, 5.58, 38.42], [7.09, 7.63, 35.63], [2.32, 3.33, 33.85], [2.28, 7.68, 45.22], [1.06, 1.35, 43.72], [7.15, 3.46, 41.8], [2.27, 3.46, 39.95], [1.04, 1.36, 38.4], [7.17, 3.59, 35.55], [2.34, 7.81, 34.04], [5.93, 5.57, 45.22], [4.71, 7.68, 43.72], [3.49, 1.35, 41.8], [5.93, 1.35, 39.95], [4.71, 7.68, 38.41], [3.45, 1.41, 35.93], [5.87, 5.61, 33.75], [5.93, 1.35, 45.22], [4.71, 3.46, 43.72], [3.49, 5.57, 41.8], [5.93, 5.57, 39.95], [4.72, 3.47, 38.41], [3.47, 5.5, 35.59], [5.79, 1.41, 34.08]], "largest_force_eV_per_A": 0.046}, "notes_on_the_results": {"warnings": ["Bi₄Se₃ has few states at its Fermi level, which its faces, strain or doping can therefore move, and it's calculated without spin–orbit coupling."]}, "run_times": ["structure search with the learned potential PET-MAD and D3 (84 atoms): 97 s on 16 vCPUs (Intel Xeon).", "r²SCAN+rVV10 potentials and edges of a bulk crystal in our DFT code (8 atoms): 6 s on 16 vCPUs (AMD EPYC).", "HSE06 band edges of a bulk crystal in our DFT code (8 atoms): 23 s on 16 vCPUs (AMD EPYC).", "r²SCAN+rVV10 relaxation of a slab in our DFT code, 5 runs (28 to 84 atoms): 25 to 145 s each on 16 vCPUs (AMD EPYC, Intel Xeon).", "r²SCAN+rVV10 single point of a slab in our DFT code, 2 runs (84 atoms): 339 to 486 s each on 60 vCPUs (Intel Xeon).", "r²SCAN+rVV10 single point of a slab in our DFT code, 3 runs (28 to 56 atoms): 60 to 272 s each on 16 vCPUs (Intel Xeon)."]}